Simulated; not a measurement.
{"formula": "Ba10N5ICl4", "space_group": "R-3m", "property": "band gap", "method": {"name": "HSE06, without phonons or spin–orbit coupling, but for the values that name the coupling", "program": "dft", "known_error": "In our tests on 150 semiconductors to which it gave 1 to 4 eV, HSE06 missed the measured gap by 0.3 eV on average, and was up to about 1 eV too narrow in ionic ones."}, "notes": ["The change that spin–orbit coupling makes to the gap is from HSE06 made self-consistent with it.", "Coordinates of k are in the reciprocal axes of the conventional cell."], "values": {"band_gap_eV": 1.9, "gap_type": "direct", "valence_top_at": "zone-boundary point k = (0, 0.5, 1)", "conduction_bottom_at": "zone-boundary point k = (0, 0.5, 1)", "least_direct_gap_eV": 1.9, "band_gap_with_spin_orbit_eV": 1.88, "least_direct_gap_with_spin_orbit_eV": 1.88}, "structure": {"cell": {"a": 4.097, "c": 115.808}, "sites": [["Ba", "6c", 0, 0, 0.0526], ["Ba", "6c", 0, 0, 0.1431], ["Ba", "6c", 0, 0, 0.2554], ["Ba", "6c", 0, 0, 0.346], ["Ba", "6c", 0, 0, 0.4511], ["N", "3a", 0, 0, 0], ["N", "6c", 0, 0, 0.2029], ["N", "6c", 0, 0, 0.3986], ["I", "3b", 0, 0, 0.5], ["Cl", "6c", 0, 0, 0.0978], ["Cl", "6c", 0, 0, 0.3007]], "relaxed_in": "r²SCAN+rVV10", "starting_structure": "a guess, made by putting other elements into another crystal's structure, and relaxing or resizing it with learned potentials"}, "ground_state": {"method": "r²SCAN+rVV10", "program": "dft", "energy_above_hull_meV_per_atom": 1, "band_gap_eV": 1.18, "band_gap_with_spin_orbit_eV": 1.17, "magnetic_order": "none"}, "run_times": {"this_property": ["HSE06 single point with band energies (20 atoms, 49 k-points, bands at 2 k-points): 66 s on 32 vCPUs (Intel Xeon).", "HSE06 single point (20 atoms, 16 k-points): 45 s on 16 vCPUs (Intel Xeon).", "HSE06+SOC single point (20 atoms, 16 k-points): 2.2 min on 32 vCPUs (Intel Xeon).", "Together these used 2.0 vCPU-hours."]}}